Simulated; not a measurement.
{"material": "Fm-3m KI(110) on I-42d CuInSe₂(110)", "family": "junctions of semiconductors and insulators", "design": {"substrate": "CuInSe2", "film": "KI", "fit": 1}, "method": "One abrupt interface between two stoichiometric slabs in vacuum, at 0 K, with the film strained to the substrate. Indices are on the axes of each space group's standard setting. Each crystal was relaxed beforehand in r²SCAN+rVV10 in VASP. The learned potential PET-MAD ranked its faces and endings, and with D3 chose the arrangement, and but for magnetic metals and some other magnets set the film's thinning and inner displacements and each slab's far face, which DFT holds as they are. r²SCAN+rVV10 in our DFT code (PAW, 480 eV, dipole correction) relaxed up to 6 Å on each side of the interface, and the same atoms of each slab alone, for up to three pairs of endings. The values are those of the pair with the highest work of separation less the cost of its two cuts, which is the potential's less what the bare slabs gain in DFT. Band edges are those of the unstrained bulk crystals in HSE06, plus any spin–orbit shift from r²SCAN in VASP, lined up by the atoms' potentials in each slab's middle, and followed to the interface along any field there.", "check_against_measurements": {"summary": "The valence offsets were compared with published measurements on 103 pairs, whatever face was measured, and the conduction offsets on 40, many of them derived from measured gaps. They were 0.91 and 0.93 eV off (root mean square). Half of the valence offsets were within 0.38 eV, but 19 missed by over 1 eV, and the worst by 3.9 eV. Sorted afterwards, those with a face that is said to be made neutral by a partly filled plane, or with a warning of a field, did no better than predicting no change, and those with a gap of over 6 eV were about 1.2 eV off. The work and the dipole are unchecked. About a fifth of the library was added after this comparison: most of its magnets, ordered alloys and semimetals, every crystal of over 24 atoms, and those with Pr, Nd or a noble gas.", "properties": {"valence offset": {"bar": "missed, with a mean error in a change of 0.92 eV, against a bar of 0.35 and 1.76 for predicting no change", "least_change_taken_as_resolved": "0.95 eV"}, "conduction offset": {"bar": "missed, with a mean error in a change of 0.70 eV, against a bar of 0.35 and 1.42 for predicting no change", "least_change_taken_as_resolved": "0.95 eV"}}}, "known_limit": "Our DFT code often warns that a k-mesh, which is shifted off Γ, lacks the crystal's symmetry. For 107 bulk crystals with that warning, the HSE06 gaps were within 0.1 eV of VASP's. Its effect on the slabs is untested.", "warnings": ["Nothing tests how far the two crystals would react in time, or whether this interface could be grown. Other faces, endings or oxygen contents can give very different values."], "caution": "Some of these results are doubtful; see the notes after them.", "substrate": {"formula": "CuInSe2", "space_group": "I-42d", "lattice_lengths_A": [5.786, 5.786, 11.613], "face": "(110)", "cells_in_the_ending": 1, "outer_planes_before_relaxing": "CuInSe₂, CuInSe₂ at 2.2 Å", "on_the_relaxed_bare_face": "each element's outermost atom lies at a depth of 0.0 Å for Se, 0.9 Å for In and 0.9 Å for Cu", "hse06_gap_eV": 0.74, "r2scan_rvv10_gap_without_spin_orbit_coupling_eV": 0.03, "spin_orbit_coupling_included": true, "bare_ionisation_energy_eV": 5.55, "bare_electron_affinity_eV": 4.81}, "film": {"formula": "KI", "space_group": "Fm-3m", "lattice_lengths_A": [7.013, 7.013, 7.013], "face": "(110)", "cells_in_the_ending": 1, "outer_planes_before_relaxing": "KI, KI at 2.5 Å", "on_the_relaxed_bare_face": "each element's outermost atom lies at a depth of 0.0 Å for I and 0.1 Å for K", "note": "The lattice lengths are the unstrained crystal's, and the bare levels the strained film's.", "hse06_gap_eV": 4.71, "r2scan_rvv10_gap_without_spin_orbit_coupling_eV": 4.57, "spin_orbit_coupling_included": true, "bare_ionisation_energy_eV": 5.95, "bare_electron_affinity_eV": 1.24}, "fit": "4 cells of KI(110) on 3 of CuInSe₂(110), with [001] along [1-11], in 142.5 Å² and 196 atoms; the film is strained by +1.4% and +1.1% in the plane and −0.8% along its normal", "values": {"valence_offset_eV": -1.69, "conduction_offset_eV": 2.28, "work_of_separation_J_per_m2": 0.27, "shortest_distance_across_A": 2.96, "interface_dipole_eV": -1.29, "alignment": "straddling (type I), with the lower conduction edge in CuInSe₂ and the higher valence edge in CuInSe₂"}, "standard_errors": {}, "definitions": {"valence_offset_eV": "The film's valence edge less the substrate's.", "conduction_offset_eV": "The film's conduction edge less the substrate's.", "work_of_separation_J_per_m2": "The energy to part the interface into two relaxed slabs, with the film still strained.", "shortest_distance_across_A": "The shortest distance between an atom of the substrate and one of the film.", "interface_dipole_eV": "How far joining raises the film's levels against the substrate's, from where a common vacuum level puts them."}, "search": ["the learned potential PET-MAD, with D3's dispersion, relaxed 32 placings, and has a work of separation of 0.29 J/m² for this one", "CuInSe₂ ends, before relaxing and in one cell of its face, in CuInSe₂, CuInSe₂ at 2.2 Å", "KI ends, before relaxing and in one cell of its face, in KI, KI at 2.5 Å"], "other_endings": [], "bonding": "shortest distance across 2.96 Å (I–In, the film's atom first); contacts within 1.17 times their covalent radii and 0.7 Å of both atoms' shortest: I–In 1.4 per nm² at 2.96–3.07 Å, K–Se 2.8 per nm² at 3.11–3.24 Å", "structure": {"cell_A": [[7.103, 0.0, 0.0], [-0.067, 20.067, 0.0], [0.0, 0.0, 56.0]], "symbols": "Se Cu In Se Se Cu In Se Se Cu In Se Se Cu In Se Se Cu In Se Se Cu In Se Se Cu In Se Se Cu In Se Se Cu In Se Se Cu In Se Se Cu In Se Se Cu In Se Se Cu In Se Se Cu In Se Se Cu In Se Se Cu In Se Se Cu In Se Se Cu In Se Se Cu In Se Se Cu In Se Se Cu In Se Se Cu In Se Se Cu In Se Se Cu In Se Se Cu In Se Se Cu In Se Se Cu In Se Se Cu In Se Se Cu In Se Se Cu In Se Se Cu In Se Se Cu In Se Se Cu In Se K I K I K I K I K I K I K I K I K I K I K I K I K I K I K I K I K I K I K I K I K I K I K I K I K I K I K I K I K I K I K I K I", "substrate_atoms": 132, "positions_from_the_learned_potential_A": [[4.72, 4.08, 7.78], [2.67, 3.07, 8.5], [0.41, 19.89, 8.48], [2.55, 0.93, 7.61], [1.19, 4.34, 9.82], [3.31, 0.13, 9.72], [5.92, 3.27, 9.92], [5.73, 0.69, 10.05], [2.28, 0.76, 11.82], [7.03, 20.06, 11.93], [2.36, 3.38, 11.95], [4.8, 4.27, 12.08], [5.99, 0.94, 13.87], [5.91, 3.34, 13.99], [3.55, -0.0, 13.99], [1.1, 4.08, 14.12], [4.65, 4.08, 15.92], [2.36, 3.34, 16.04], [0.0, 0.0, 16.04], [2.44, 0.94, 16.16], [1.24, 4.28, 17.96], [3.55, 0.0, 18.09], [5.91, 3.34, 18.09], [5.85, 0.74, 18.21], [2.29, 0.74, 20.01], [0.0, 0.0, 20.13], [2.36, 3.34, 20.13], [4.79, 4.28, 20.26], [5.99, 0.94, 22.05], [5.91, 3.34, 22.18], [3.55, -0.0, 22.18], [1.1, 4.08, 22.3], [4.62, 4.09, 24.06], [2.33, 3.37, 24.26], [7.09, 0.01, 24.23], [2.42, 0.96, 24.32], [1.19, 4.33, 26.14], [3.47, 0.19, 26.34], [5.9, 3.33, 26.21], [5.83, 0.74, 26.39], [2.43, 0.71, 28.38], [0.29, 19.86, 27.81], [2.33, 3.24, 28.2], [4.73, 4.28, 28.3], [2.33, 10.77, 7.78], [0.28, 9.76, 8.5], [5.19, 6.52, 8.48], [0.16, 7.62, 7.61], [5.91, 11.03, 9.82], [0.92, 6.82, 9.72], [3.53, 9.95, 9.92], [3.34, 7.38, 10.05], [7.0, 7.45, 11.82], [4.7, 6.68, 11.93], [-0.03, 10.07, 11.95], [2.41, 10.96, 12.08], [3.6, 7.63, 13.87], [3.52, 10.03, 13.99], [1.16, 6.69, 13.99], [5.81, 10.77, 14.12], [2.26, 10.77, 15.92], [7.07, 10.03, 16.04], [4.71, 6.69, 16.04], [0.05, 7.63, 16.16], [5.95, 10.97, 17.96], [1.16, 6.69, 18.09], [3.52, 10.03, 18.09], [3.46, 7.42, 18.21], [7.01, 7.42, 20.01], [4.71, 6.69, 20.13], [7.07, 10.03, 20.13], [2.4, 10.97, 20.26], [3.6, 7.63, 22.05], [3.52, 10.03, 22.18], [1.16, 6.69, 22.18], [5.81, 10.77, 22.3], [2.26, 10.76, 24.09], [7.04, 10.06, 24.27], [4.69, 6.69, 24.23], [0.01, 7.63, 24.35], [6.0, 11.01, 26.23], [0.88, 6.74, 26.42], [3.6, 10.02, 26.21], [3.33, 7.44, 26.34], [-0.02, 7.3, 28.54], [5.08, 6.58, 27.65], [0.15, 9.8, 28.19], [2.48, 10.98, 28.35], [7.04, 17.46, 7.78], [4.99, 16.45, 8.5], [2.8, 13.2, 8.48], [4.88, 14.31, 7.61], [3.52, 17.72, 9.82], [5.63, 13.5, 9.72], [1.14, 16.64, 9.92], [0.95, 14.07, 10.05], [4.61, 14.14, 11.82], [2.31, 13.37, 11.93], [4.68, 16.76, 11.95], [0.02, 17.65, 12.08], [1.21, 14.32, 13.87], [1.13, 16.72, 13.99], [5.87, 13.38, 13.99], [3.42, 17.46, 14.12], [6.97, 17.46, 15.92], [4.68, 16.72, 16.04], [2.32, 13.38, 16.04], [4.76, 14.32, 16.16], [3.56, 17.66, 17.96], [5.87, 13.38, 18.09], [1.13, 16.72, 18.09], [1.07, 14.11, 18.21], [4.62, 14.11, 20.01], [2.32, 13.38, 20.13], [4.68, 16.72, 20.13], [0.01, 17.66, 20.26], [1.21, 14.32, 22.05], [1.13, 16.72, 22.18], [5.87, 13.38, 22.18], [3.42, 17.46, 22.3], [6.98, 17.47, 24.07], [4.69, 16.71, 24.26], [2.29, 13.35, 24.21], [4.73, 14.29, 24.35], [3.57, 17.81, 26.08], [5.71, 13.46, 26.4], [1.21, 16.76, 26.21], [0.97, 14.15, 26.31], [4.65, 14.05, 28.45], [2.63, 13.25, 27.67], [5.06, 16.37, 27.58], [0.08, 17.58, 28.38], [0.45, 2.46, 48.28], [4.0, 2.47, 48.39], [3.95, 20.02, 46.0], [0.4, 20.02, 45.96], [0.45, 2.46, 43.5], [4.0, 2.46, 43.5], [3.94, 20.02, 41.04], [0.39, 20.02, 41.04], [0.45, 2.46, 38.58], [4.0, 2.46, 38.58], [3.94, 20.02, 36.12], [0.39, 20.02, 36.12], [0.58, 2.37, 33.68], [4.12, 2.53, 33.74], [3.61, 0.01, 31.31], [7.07, 0.01, 31.4], [0.44, 7.48, 48.28], [3.98, 7.48, 48.39], [4.0, 4.97, 46.0], [0.45, 4.97, 45.96], [0.43, 7.48, 43.5], [3.99, 7.48, 43.5], [3.99, 4.97, 41.04], [0.44, 4.97, 41.04], [0.43, 7.48, 38.58], [3.99, 7.48, 38.58], [3.99, 4.97, 36.12], [0.44, 4.97, 36.12], [0.48, 7.55, 33.58], [4.02, 7.46, 33.56], [4.86, 4.9, 31.34], [1.35, 4.36, 30.75], [0.42, 12.49, 48.28], [3.97, 12.5, 48.39], [3.98, 9.99, 46.0], [0.43, 9.99, 45.96], [0.42, 12.49, 43.5], [3.97, 12.49, 43.5], [3.98, 9.99, 41.04], [0.43, 9.99, 41.04], [0.42, 12.49, 38.58], [3.97, 12.49, 38.58], [3.98, 9.99, 36.12], [0.43, 9.99, 36.12], [0.32, 12.58, 33.72], [3.86, 12.39, 33.73], [3.47, 10.01, 31.25], [6.93, 10.25, 31.18], [0.4, 17.51, 48.28], [3.95, 17.52, 48.39], [3.97, 15.01, 46.0], [0.41, 15.0, 45.96], [0.4, 17.51, 43.5], [3.95, 17.51, 43.5], [3.96, 15.0, 41.04], [0.41, 15.0, 41.04], [0.4, 17.51, 38.58], [3.95, 17.51, 38.58], [3.96, 15.0, 36.12], [0.41, 15.0, 36.12], [0.3, 17.5, 33.58], [3.84, 17.54, 33.72], [4.01, 14.96, 31.47], [0.51, 14.91, 31.36]], "relaxed_positions_A": [[4.72, 4.08, 7.78], [2.67, 3.07, 8.5], [0.41, 19.89, 8.48], [2.55, 0.93, 7.61], [1.19, 4.34, 9.82], [3.31, 0.13, 9.72], [5.92, 3.27, 9.92], [5.73, 0.69, 10.05], [2.28, 0.76, 11.82], [7.03, 20.06, 11.93], [2.36, 3.38, 11.95], [4.8, 4.27, 12.08], [5.99, 0.94, 13.87], [5.91, 3.34, 13.99], [3.55, 0.0, 13.99], [1.1, 4.08, 14.12], [4.65, 4.08, 15.92], [2.36, 3.34, 16.04], [0.0, 0.0, 16.04], [2.44, 0.94, 16.16], [1.24, 4.28, 17.96], [3.55, 0.0, 18.09], [5.91, 3.34, 18.09], [5.85, 0.74, 18.21], [2.29, 0.74, 20.01], [0.0, 0.0, 20.13], [2.36, 3.34, 20.13], [4.79, 4.28, 20.26], [5.99, 0.94, 22.05], [5.91, 3.34, 22.18], [3.55, 0.0, 22.18], [1.1, 4.08, 22.3], [4.63, 4.08, 24.07], [2.34, 3.36, 24.24], [7.1, 0.01, 24.23], [2.43, 0.95, 24.33], [1.2, 4.33, 26.13], [3.48, 0.17, 26.34], [5.91, 3.33, 26.21], [5.84, 0.74, 26.39], [2.43, 0.7, 28.38], [0.28, 19.88, 27.84], [2.34, 3.23, 28.19], [4.73, 4.28, 28.31], [2.33, 10.77, 7.78], [0.28, 9.76, 8.5], [5.19, 6.52, 8.48], [0.16, 7.62, 7.61], [5.91, 11.03, 9.82], [0.92, 6.82, 9.72], [3.53, 9.95, 9.92], [3.34, 7.38, 10.05], [7.0, 7.45, 11.82], [4.7, 6.68, 11.93], [-0.03, 10.07, 11.95], [2.41, 10.96, 12.08], [3.6, 7.63, 13.87], [3.52, 10.03, 13.99], [1.16, 6.69, 13.99], [5.81, 10.77, 14.12], [2.26, 10.77, 15.92], [7.07, 10.03, 16.04], [4.71, 6.69, 16.04], [0.05, 7.63, 16.16], [5.95, 10.97, 17.96], [1.16, 6.69, 18.09], [3.52, 10.03, 18.09], [3.46, 7.42, 18.21], [7.01, 7.42, 20.01], [4.71, 6.69, 20.13], [7.07, 10.03, 20.13], [2.4, 10.97, 20.26], [3.6, 7.63, 22.05], [3.52, 10.03, 22.18], [1.16, 6.69, 22.18], [5.81, 10.77, 22.3], [2.26, 10.76, 24.09], [7.05, 10.05, 24.26], [4.69, 6.69, 24.23], [0.02, 7.63, 24.35], [6.0, 11.01, 26.22], [0.9, 6.72, 26.42], [3.59, 10.03, 26.21], [3.33, 7.44, 26.35], [-0.02, 7.3, 28.52], [5.07, 6.57, 27.65], [0.15, 9.79, 28.18], [2.46, 10.99, 28.34], [7.04, 17.46, 7.78], [4.99, 16.45, 8.5], [2.8, 13.2, 8.48], [4.88, 14.31, 7.61], [3.52, 17.72, 9.82], [5.63, 13.5, 9.72], [1.14, 16.64, 9.92], [0.95, 14.07, 10.05], [4.61, 14.14, 11.82], [2.31, 13.37, 11.93], [4.68, 16.76, 11.95], [0.02, 17.65, 12.08], [1.21, 14.32, 13.87], [1.13, 16.72, 13.99], [5.87, 13.38, 13.99], [3.42, 17.46, 14.12], [6.97, 17.46, 15.92], [4.68, 16.72, 16.04], [2.32, 13.38, 16.04], [4.76, 14.32, 16.16], [3.56, 17.66, 17.96], [5.87, 13.38, 18.09], [1.13, 16.72, 18.09], [1.07, 14.11, 18.21], [4.62, 14.11, 20.01], [2.32, 13.38, 20.13], [4.68, 16.72, 20.13], [0.01, 17.66, 20.26], [1.21, 14.32, 22.05], [1.13, 16.72, 22.18], [5.87, 13.38, 22.18], [3.42, 17.46, 22.3], [6.99, 17.47, 24.08], [4.7, 16.72, 24.24], [2.3, 13.36, 24.21], [4.74, 14.3, 24.35], [3.59, 17.79, 26.09], [5.73, 13.45, 26.4], [1.21, 16.76, 26.22], [0.97, 14.15, 26.31], [4.66, 14.02, 28.46], [2.63, 13.27, 27.68], [5.07, 16.35, 27.61], [0.08, 17.6, 28.39], [0.44, 2.46, 48.3], [3.99, 2.47, 48.41], [3.94, 20.03, 46.02], [0.38, 20.03, 45.97], [0.44, 2.47, 43.52], [3.99, 2.47, 43.52], [3.93, 20.03, 41.06], [0.38, 20.03, 41.06], [0.44, 2.47, 38.6], [3.99, 2.47, 38.6], [3.93, 20.03, 36.14], [0.38, 20.03, 36.14], [0.57, 2.38, 33.69], [4.11, 2.53, 33.75], [3.61, 0.01, 31.32], [7.08, 0.01, 31.39], [0.42, 7.48, 48.3], [3.97, 7.49, 48.41], [3.99, 4.98, 46.02], [0.43, 4.98, 45.97], [0.42, 7.48, 43.52], [3.98, 7.48, 43.52], [3.98, 4.98, 41.06], [0.43, 4.98, 41.06], [0.42, 7.48, 38.6], [3.98, 7.48, 38.6], [3.98, 4.98, 36.14], [0.43, 4.98, 36.14], [0.46, 7.56, 33.61], [4.0, 7.46, 33.58], [4.85, 4.91, 31.35], [1.34, 4.35, 30.73], [0.41, 12.5, 48.3], [3.96, 12.51, 48.41], [3.97, 9.99, 46.02], [0.42, 9.99, 45.97], [0.41, 12.5, 43.52], [3.96, 12.5, 43.52], [3.97, 9.99, 41.06], [0.42, 9.99, 41.06], [0.41, 12.5, 38.6], [3.96, 12.5, 38.6], [3.97, 9.99, 36.14], [0.42, 9.99, 36.14], [0.31, 12.58, 33.73], [3.85, 12.41, 33.75], [3.48, 10.03, 31.25], [6.93, 10.24, 31.2], [0.39, 17.52, 48.3], [3.94, 17.52, 48.41], [3.96, 15.01, 46.02], [0.4, 15.01, 45.97], [0.39, 17.52, 43.52], [3.94, 17.52, 43.52], [3.95, 15.01, 41.06], [0.4, 15.01, 41.06], [0.39, 17.52, 38.6], [3.94, 17.52, 38.6], [3.95, 15.01, 36.14], [0.4, 15.01, 36.14], [0.29, 17.5, 33.6], [3.84, 17.54, 33.73], [4.01, 14.97, 31.47], [0.51, 14.91, 31.35]], "largest_force_eV_per_A": 0.022}, "notes_on_the_results": {"warnings": ["r²SCAN all but closes CuInSe₂'s gap, so its edges are less sure.", "The joined cell has rearranged, moving an atom of I in KI by 1.2 Å, and another search could end elsewhere."]}, "run_times": ["structure search with the learned potential PET-MAD and D3 (196 atoms): 490 s on 16 vCPUs (AMD EPYC).", "r²SCAN+rVV10 potentials and edges of a bulk crystal in our DFT code, 2 runs (2 to 8 atoms): 4 to 10 s each on 16 vCPUs (AMD EPYC).", "HSE06 band edges of a bulk crystal in our DFT code, 2 runs (2 to 8 atoms): 7 to 13 s each on 16 vCPUs (AMD EPYC).", "r²SCAN+rVV10 relaxation of a slab in our DFT code, 3 runs (64 to 196 atoms): 87 to 1,901 s each on 16 vCPUs (AMD EPYC, Intel Xeon).", "r²SCAN+rVV10 single point of a slab in our DFT code (196 atoms): 350 s on 60 vCPUs (AMD EPYC).", "r²SCAN+rVV10 single point of a slab in our DFT code, 2 runs (64 to 132 atoms): 55 to 382 s each on 16 vCPUs (AMD EPYC)."]}